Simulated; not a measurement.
{"material": "Cmc2₁ Si₂N₂O(110) on P6₃/mmc SrIn₂P₂(0001)", "family": "junctions of semiconductors and insulators", "design": {"substrate": "SrIn2P2", "film": "Si2N2O", "fit": 1}, "method": "One abrupt interface between two stoichiometric slabs in vacuum, at 0 K, with the film strained to the substrate. Indices are on the axes of each space group's standard setting. Each crystal was relaxed beforehand in r²SCAN+rVV10 in VASP. The learned potential PET-MAD ranked its faces and endings, and with D3 chose the arrangement, and but for magnetic metals and some other magnets set the film's thinning and inner displacements and each slab's far face, which DFT holds as they are. r²SCAN+rVV10 in our DFT code (PAW, 480 eV, dipole correction) relaxed up to 6 Å on each side of the interface, and the same atoms of each slab alone, for up to three pairs of endings. The values are those of the pair with the highest work of separation less the cost of its two cuts, which is the potential's less what the bare slabs gain in DFT. Band edges are those of the unstrained bulk crystals in HSE06, plus any spin–orbit shift from r²SCAN in VASP, lined up by the atoms' potentials in each slab's middle, and followed to the interface along any field there.", "check_against_measurements": {"summary": "The valence offsets were compared with published measurements on 103 pairs, whatever face was measured, and the conduction offsets on 40, many of them derived from measured gaps. They were 0.91 and 0.93 eV off (root mean square). Half of the valence offsets were within 0.38 eV, but 19 missed by over 1 eV, and the worst by 3.9 eV. Sorted afterwards, those with a face that is said to be made neutral by a partly filled plane, or with a warning of a field, did no better than predicting no change, and those with a gap of over 6 eV were about 1.2 eV off. The work and the dipole are unchecked. About a fifth of the library was added after this comparison: most of its magnets, ordered alloys and semimetals, every crystal of over 24 atoms, and those with Pr, Nd or a noble gas.", "properties": {"valence offset": {"bar": "missed, with a mean error in a change of 0.92 eV, against a bar of 0.35 and 1.76 for predicting no change", "least_change_taken_as_resolved": "0.95 eV"}, "conduction offset": {"bar": "missed, with a mean error in a change of 0.70 eV, against a bar of 0.35 and 1.42 for predicting no change", "least_change_taken_as_resolved": "0.95 eV"}}}, "warnings": ["Nothing tests how far the two crystals would react in time, or whether this interface could be grown. Other faces, endings or oxygen contents can give very different values."], "caution": "Some of these results are doubtful; see the notes after them.", "substrate": {"formula": "SrIn2P2", "space_group": "P6_3/mmc", "lattice_lengths_A": [4.108, 4.108, 17.88], "face": "(0001)", "cells_in_the_ending": 1, "outer_planes_before_relaxing": "In, P at 1.1 Å", "on_the_relaxed_bare_face": "each element's outermost atom lies at a depth of 0.0 Å for In, 1.3 Å for P and 3.5 Å for Sr", "hse06_gap_eV": 1.0, "r2scan_rvv10_gap_without_spin_orbit_coupling_eV": 0.78, "spin_orbit_coupling_included": true, "bare_ionisation_energy_eV": 4.72, "bare_electron_affinity_eV": 3.72}, "film": {"formula": "Si2N2O", "space_group": "Cmc2_1", "lattice_lengths_A": [8.874, 5.489, 4.849], "face": "(110)", "cells_in_the_ending": 1, "outer_planes_before_relaxing": "SiN, O at 0.6 Å, N at 1.2 Å, Si₂ at 1.6 Å", "on_the_relaxed_bare_face": "each element's outermost atom lies at a depth of 0.0 Å for N, 0.4 Å for Si and 0.6 Å for O", "note": "The lattice lengths are the unstrained crystal's, and the bare levels the strained film's.", "hse06_gap_eV": 6.65, "r2scan_rvv10_gap_without_spin_orbit_coupling_eV": 5.54, "spin_orbit_coupling_included": false, "bare_ionisation_energy_eV": 7.92, "bare_electron_affinity_eV": 1.27}, "fit": "4 cells of Si₂N₂O(110) on 7 of SrIn₂P₂(0001), with [1-14] along [5-4-10], in 102.3 Å² and 265 atoms; the film is strained by +4.2% and −2.9% in the plane and −1.2% along its normal", "values": {"valence_offset_eV": -2.38, "conduction_offset_eV": 3.27, "work_of_separation_J_per_m2": 1.57, "shortest_distance_across_A": 2.1, "interface_dipole_eV": 0.82, "alignment": "straddling (type I), with the lower conduction edge in SrIn₂P₂ and the higher valence edge in SrIn₂P₂"}, "standard_errors": {}, "definitions": {"valence_offset_eV": "The film's valence edge less the substrate's.", "conduction_offset_eV": "The film's conduction edge less the substrate's.", "work_of_separation_J_per_m2": "The energy to part the interface into two relaxed slabs, with the film still strained.", "shortest_distance_across_A": "The shortest distance between an atom of the substrate and one of the film.", "interface_dipole_eV": "How far joining raises the film's levels against the substrate's, from where a common vacuum level puts them."}, "search": ["the learned potential PET-MAD, with D3's dispersion, relaxed 32 placings, and has a work of separation of 1.49 J/m² for this one", "SrIn₂P₂ ends, before relaxing and in one cell of its face, in In, P at 1.1 Å", "Si₂N₂O ends, before relaxing and in one cell of its face, in SiN, O at 0.6 Å, N at 1.2 Å, Si₂ at 1.6 Å"], "other_endings": [], "bonding": "shortest distance across 2.10 Å (N–In, the film's atom first); contacts within 1.17 times their covalent radii and 0.7 Å of both atoms' shortest: N–In 3.9 per nm² at 2.10–2.27 Å, Si–P 1.0 per nm² at 2.38 Å, Si–In 2.9 per nm² at 2.51–2.58 Å", "structure": {"cell_A": [[-2.054, 10.672, 0.0], [-8.215, -7.115, 0.0], [0.0, 0.0, 57.6]], "symbols": "In P Sr P In In P Sr P In In P Sr P In In P Sr P In In P Sr P In In P Sr P In In P Sr P In In P Sr P In In P Sr P In In P Sr P In In P Sr P In In P Sr P In In P Sr P In In P Sr P In In P Sr P In In P Sr P In In P Sr P In In P Sr P In In P Sr P In In P Sr P In In P Sr P In N Si O N Si Si N O Si N N Si O N Si Si N O Si N N Si O N Si Si N O Si N N Si O N Si Si N O Si N N Si O N Si Si N O Si N N Si O N Si Si N O Si N N Si O N Si Si N O Si N N Si O N Si Si N O Si N N Si O N Si Si N O Si N N Si O N Si Si N O Si N N Si O N Si Si N O Si N N Si O N Si Si N O Si N N Si O N Si Si N O Si N N Si O N Si Si N O Si N N Si O N Si Si N O Si N N Si O N Si Si N O Si N", "substrate_atoms": 105, "positions_from_the_learned_potential_A": [[-4.11, -2.37, 7.24], [-6.16, -1.18, 8.45], [-6.16, -3.56, 10.38], [-4.11, -2.37, 12.36], [-6.16, -1.19, 13.49], [-6.16, -1.19, 16.27], [-4.11, -2.37, 17.41], [-6.16, -3.56, 19.35], [-6.16, -1.19, 21.3], [-4.11, -2.37, 22.43], [-4.11, -2.37, 25.21], [-6.16, -1.19, 26.35], [-6.18, -3.52, 28.26], [-4.09, -2.39, 30.19], [-6.13, -1.37, 31.6], [-6.16, 1.19, 7.24], [-8.22, 2.37, 8.45], [-8.21, 0.0, 10.38], [-6.16, 1.19, 12.36], [-8.22, 2.37, 13.49], [-8.22, 2.37, 16.27], [-6.16, 1.19, 17.41], [-8.22, 0.0, 19.35], [-8.22, 2.37, 21.3], [-6.16, 1.19, 22.43], [-6.16, 1.19, 25.21], [-8.22, 2.37, 26.35], [-8.17, -0.04, 28.21], [-6.37, 1.28, 30.21], [-8.41, 2.57, 31.42], [-2.05, 1.19, 7.24], [-4.11, 2.37, 8.45], [-4.11, 0.0, 10.38], [-2.05, 1.19, 12.36], [-4.11, 2.37, 13.49], [-4.11, 2.37, 16.27], [-2.05, 1.19, 17.41], [-4.11, 0.0, 19.35], [-4.11, 2.37, 21.3], [-2.05, 1.19, 22.43], [-2.05, 1.19, 25.21], [-4.11, 2.37, 26.35], [-4.16, 0.03, 28.32], [-2.05, 1.05, 30.33], [-4.22, 2.03, 31.34], [-4.11, 4.74, 7.24], [-6.16, 5.93, 8.45], [-6.16, 3.56, 10.38], [-4.11, 4.74, 12.36], [-6.16, 5.93, 13.49], [-6.16, 5.93, 16.27], [-4.11, 4.74, 17.41], [-6.16, 3.56, 19.35], [-6.16, 5.93, 21.3], [-4.11, 4.74, 22.43], [-4.11, 4.74, 25.21], [-6.16, 5.93, 26.35], [-6.16, 3.55, 28.26], [-4.21, 4.6, 31.03], [-6.49, 6.06, 31.52], [-8.22, 4.74, 7.24], [-8.22, -4.74, 8.45], [-8.21, -7.11, 10.38], [-8.22, 4.74, 12.36], [-8.22, -4.74, 13.49], [-8.22, -4.74, 16.27], [-8.22, 4.74, 17.41], [0.0, 0.0, 19.35], [-8.22, -4.74, 21.3], [-8.22, 4.74, 22.43], [-8.22, 4.74, 25.21], [-8.22, -4.74, 26.35], [-2.07, 10.65, 28.23], [-8.22, 4.76, 30.04], [-8.18, -4.87, 31.28], [-8.22, -2.37, 7.24], [-2.05, 5.93, 8.45], [-2.05, 3.56, 10.38], [-8.22, -2.37, 12.36], [-2.05, 5.93, 13.49], [-2.05, 5.93, 16.27], [-8.22, -2.37, 17.41], [-2.05, 3.56, 19.35], [-2.05, 5.93, 21.3], [-8.22, -2.37, 22.43], [-8.22, -2.37, 25.21], [-2.05, 5.93, 26.35], [-2.03, 3.53, 28.39], [-8.23, -2.34, 30.34], [-1.99, 6.03, 31.43], [-2.05, 8.3, 7.24], [-2.05, -1.18, 8.45], [-4.11, 7.12, 10.38], [-2.05, 8.3, 12.36], [-2.05, -1.19, 13.49], [-2.05, -1.19, 16.27], [-2.05, 8.3, 17.41], [-4.11, 7.11, 19.35], [-2.05, -1.19, 21.3], [-2.05, 8.3, 22.43], [-2.05, 8.3, 25.21], [-2.05, -1.19, 26.35], [-4.11, 7.13, 28.25], [-1.94, 8.23, 30.06], [-1.94, -1.46, 31.29], [-2.88, 3.59, 50.36], [-2.99, 2.06, 49.91], [-1.75, 1.04, 49.79], [-4.43, 1.62, 49.17], [-4.76, -0.05, 48.94], [-0.49, 0.99, 48.7], [-4.89, 4.28, 48.39], [-2.19, 3.81, 47.76], [-2.18, -0.91, 47.3], [-1.25, 0.52, 47.23], [-0.68, 2.81, 45.75], [-0.84, 1.12, 45.67], [-4.61, 2.16, 45.18], [-2.18, 0.84, 44.6], [-2.49, -0.8, 44.27], [-3.38, 2.0, 44.11], [-2.6, 3.48, 43.77], [-8.1, -4.11, 43.21], [-5.02, 0.08, 42.69], [-4.1, 1.5, 42.62], [-3.54, 3.8, 41.14], [-3.69, 2.1, 41.07], [-2.32, 1.36, 40.56], [-5.02, 1.83, 39.99], [-5.34, 0.18, 39.65], [-1.08, 1.2, 39.5], [-8.53, -4.43, 39.16], [-2.72, 3.99, 38.6], [-2.73, -0.71, 38.1], [-1.76, 0.69, 37.99], [-1.32, 3.02, 36.54], [-1.44, 1.33, 36.41], [-5.23, 2.42, 35.87], [-2.86, 1.1, 35.45], [-3.18, -0.55, 35.16], [-4.01, 2.2, 34.79], [-3.19, 3.67, 34.4], [-8.68, -3.85, 34.1], [-5.66, 0.25, 33.5], [-4.72, 1.65, 33.35], [-4.42, -0.85, 50.36], [-4.53, -2.39, 49.91], [-5.35, 7.27, 49.79], [-5.97, -2.83, 49.17], [-6.3, -4.5, 48.94], [-4.09, 7.22, 48.7], [-6.43, -0.17, 48.39], [-3.73, -0.64, 47.76], [-5.77, 5.31, 47.3], [-4.84, 6.74, 47.23], [-2.22, -1.64, 45.75], [-4.44, 7.35, 45.67], [-6.15, -2.29, 45.18], [-5.78, 7.07, 44.6], [-6.09, 5.42, 44.27], [-4.92, -2.45, 44.11], [-4.14, -0.96, 43.77], [-3.48, 9.23, 43.21], [-6.56, -4.37, 42.69], [-5.64, -2.95, 42.62], [-5.08, -0.65, 41.14], [-5.23, -2.34, 41.07], [-3.86, -3.08, 40.56], [-6.56, -2.62, 39.99], [-6.88, -4.26, 39.65], [-4.68, 7.43, 39.5], [-3.91, 8.91, 39.16], [-4.26, -0.46, 38.6], [-6.33, 5.5, 38.08], [-5.39, 6.92, 38.01], [-2.88, -1.44, 36.58], [-5.05, 7.55, 36.45], [-6.79, -2.11, 35.89], [-4.34, -3.41, 35.38], [-6.68, 5.62, 35.03], [-5.54, -2.29, 34.82], [-4.78, -0.76, 34.62], [-1.98, -1.08, 34.22], [-7.18, -4.15, 33.48], [-6.16, -2.83, 33.33], [-9.55, 0.93, 50.36], [-1.45, 6.51, 49.91], [-8.43, -1.63, 49.79], [-2.89, 6.06, 49.17], [-3.22, 4.4, 48.94], [-7.17, -1.67, 48.7], [-3.35, 8.73, 48.39], [-8.86, 1.14, 47.76], [-8.85, -3.58, 47.3], [-7.92, -2.15, 47.23], [-7.36, 0.14, 45.75], [-7.52, -1.55, 45.67], [-3.07, 6.61, 45.18], [-8.86, -1.82, 44.6], [-0.95, 3.65, 44.27], [-1.84, 6.44, 44.11], [-9.28, 0.81, 43.77], [-6.56, 0.34, 43.21], [-3.48, 4.52, 42.69], [-2.56, 5.95, 42.62], [-2.0, 8.24, 41.14], [-2.15, 6.55, 41.07], [-8.99, -1.3, 40.56], [-3.48, 6.28, 39.99], [-3.79, 4.63, 39.65], [-7.76, -1.46, 39.5], [-6.99, 0.02, 39.16], [-9.4, 1.32, 38.6], [-1.2, 3.73, 38.09], [-8.48, -1.96, 38.01], [-7.96, 0.34, 36.53], [-8.12, -1.35, 36.45], [-3.72, 6.81, 35.86], [-1.28, 5.51, 35.42], [-1.59, 3.88, 35.07], [-2.44, 6.65, 34.84], [-1.69, 8.14, 34.52], [-7.22, 0.57, 33.97], [-4.03, 4.81, 33.38], [-3.03, 6.16, 33.32], [-8.01, 5.37, 50.36], [-8.12, 3.84, 49.91], [-6.89, 2.82, 49.79], [-9.57, 3.4, 49.17], [-9.89, 1.73, 48.94], [-5.63, 2.77, 48.7], [-7.97, -4.61, 48.39], [-7.32, 5.59, 47.76], [-7.31, 0.87, 47.3], [-6.38, 2.3, 47.23], [-5.82, 4.59, 45.75], [-5.98, 2.9, 45.67], [-9.74, 3.94, 45.18], [-7.32, 2.62, 44.6], [-7.63, 0.98, 44.27], [-8.51, 3.78, 44.11], [-7.74, 5.26, 43.77], [-5.02, 4.78, 43.21], [-1.94, 8.97, 42.69], [-9.23, 3.28, 42.62], [-6.62, -5.1, 41.14], [-8.82, 3.88, 41.07], [-7.45, 3.14, 40.56], [-10.16, 3.61, 39.99], [-2.25, 9.08, 39.65], [-6.22, 2.98, 39.5], [-5.45, 4.47, 39.16], [-5.81, -4.9, 38.6], [-7.87, 1.06, 38.08], [-6.94, 2.49, 38.01], [-6.41, 4.8, 36.51], [-6.59, 3.1, 36.44], [-0.12, 0.63, 35.72], [-7.94, 2.83, 35.4], [-8.27, 1.19, 35.06], [-9.09, 3.92, 34.72], [-6.24, -5.26, 34.45], [-5.56, 5.02, 33.95], [-2.63, 9.23, 33.49], [-9.64, 3.3, 33.19]], "relaxed_positions_A": [[-4.11, -2.37, 7.24], [-6.16, -1.18, 8.45], [-6.16, -3.56, 10.38], [-4.11, -2.37, 12.36], [-6.16, -1.19, 13.49], [-6.16, -1.19, 16.27], [-4.11, -2.37, 17.41], [-6.16, -3.56, 19.35], [-6.16, -1.19, 21.3], [-4.11, -2.37, 22.43], [-4.11, -2.37, 25.21], [-6.16, -1.19, 26.35], [-6.17, -3.52, 28.28], [-4.08, -2.38, 30.21], [-6.13, -1.38, 31.59], [-6.16, 1.19, 7.24], [-8.22, 2.37, 8.45], [-8.21, 0.0, 10.38], [-6.16, 1.19, 12.36], [-8.22, 2.37, 13.49], [-8.22, 2.37, 16.27], [-6.16, 1.19, 17.41], [-8.22, 0.0, 19.35], [-8.22, 2.37, 21.3], [-6.16, 1.19, 22.43], [-6.16, 1.19, 25.21], [-8.22, 2.37, 26.35], [-8.16, -0.03, 28.21], [-6.38, 1.32, 30.17], [-8.41, 2.57, 31.4], [-2.05, 1.19, 7.24], [-4.11, 2.37, 8.45], [-4.11, 0.0, 10.38], [-2.05, 1.19, 12.36], [-4.11, 2.37, 13.49], [-4.11, 2.37, 16.27], [-2.05, 1.19, 17.41], [-4.11, 0.0, 19.35], [-4.11, 2.37, 21.3], [-2.05, 1.19, 22.43], [-2.05, 1.19, 25.21], [-4.11, 2.37, 26.35], [-4.17, 0.03, 28.34], [-2.05, 1.06, 30.32], [-4.23, 2.03, 31.33], [-4.11, 4.74, 7.24], [-6.16, 5.93, 8.45], [-6.16, 3.56, 10.38], [-4.11, 4.74, 12.36], [-6.16, 5.93, 13.49], [-6.16, 5.93, 16.27], [-4.11, 4.74, 17.41], [-6.16, 3.56, 19.35], [-6.16, 5.93, 21.3], [-4.11, 4.74, 22.43], [-4.11, 4.74, 25.21], [-6.16, 5.93, 26.35], [-6.17, 3.57, 28.25], [-4.21, 4.6, 31.01], [-6.48, 6.05, 31.51], [-8.22, 4.74, 7.24], [-8.22, -4.74, 8.45], [-8.21, -7.11, 10.38], [-8.22, 4.74, 12.36], [-8.22, -4.74, 13.49], [-8.22, -4.74, 16.27], [-8.22, 4.74, 17.41], [0.0, 0.0, 19.35], [-8.22, -4.74, 21.3], [-8.22, 4.74, 22.43], [-8.22, 4.74, 25.21], [-8.22, -4.74, 26.35], [-2.08, 10.65, 28.25], [-8.22, 4.75, 30.03], [-8.19, -4.87, 31.28], [-8.22, -2.37, 7.24], [-2.05, 5.93, 8.45], [-2.05, 3.56, 10.38], [-8.22, -2.37, 12.36], [-2.05, 5.93, 13.49], [-2.05, 5.93, 16.27], [-8.22, -2.37, 17.41], [-2.05, 3.56, 19.35], [-2.05, 5.93, 21.3], [-8.22, -2.37, 22.43], [-8.22, -2.37, 25.21], [-2.05, 5.93, 26.35], [-2.02, 3.52, 28.38], [-8.23, -2.33, 30.32], [-2.0, 6.03, 31.41], [-2.05, 8.3, 7.24], [-2.05, -1.18, 8.45], [-4.11, 7.12, 10.38], [-2.05, 8.3, 12.36], [-2.05, -1.19, 13.49], [-2.05, -1.19, 16.27], [-2.05, 8.3, 17.41], [-4.11, 7.11, 19.35], [-2.05, -1.19, 21.3], [-2.05, 8.3, 22.43], [-2.05, 8.3, 25.21], [-2.05, -1.19, 26.35], [-4.11, 7.14, 28.26], [-1.94, 8.22, 30.04], [-1.93, -1.44, 31.29], [-2.88, 3.59, 50.36], [-2.98, 2.05, 49.9], [-1.75, 1.03, 49.78], [-4.43, 1.61, 49.16], [-4.76, -0.05, 48.93], [-0.49, 0.99, 48.69], [-4.89, 4.27, 48.39], [-2.18, 3.8, 47.75], [-2.18, -0.92, 47.3], [-1.25, 0.51, 47.22], [-0.68, 2.81, 45.74], [-0.84, 1.11, 45.67], [-4.61, 2.15, 45.17], [-2.18, 0.84, 44.6], [-2.49, -0.81, 44.26], [-3.38, 1.99, 44.1], [-2.6, 3.48, 43.76], [-8.1, -4.12, 43.2], [-5.02, 0.07, 42.69], [-4.09, 1.5, 42.61], [-3.54, 3.79, 41.13], [-3.69, 2.1, 41.06], [-2.31, 1.36, 40.56], [-5.02, 1.82, 39.98], [-5.33, 0.18, 39.65], [-1.08, 1.2, 39.49], [-8.53, -4.43, 39.15], [-2.72, 3.98, 38.59], [-2.73, -0.72, 38.09], [-1.76, 0.69, 37.98], [-1.31, 3.01, 36.53], [-1.43, 1.32, 36.4], [-5.22, 2.39, 35.88], [-2.84, 1.09, 35.42], [-3.17, -0.56, 35.14], [-4.01, 2.2, 34.79], [-3.2, 3.67, 34.41], [-8.7, -3.87, 34.06], [-5.67, 0.24, 33.48], [-4.72, 1.65, 33.34], [-4.42, -0.86, 50.36], [-4.52, -2.39, 49.9], [-5.35, 7.26, 49.78], [-5.97, -2.83, 49.16], [-6.3, -4.5, 48.93], [-4.09, 7.21, 48.69], [-6.43, -0.17, 48.39], [-3.72, -0.64, 47.75], [-5.77, 5.31, 47.3], [-4.84, 6.74, 47.22], [-2.22, -1.64, 45.74], [-4.44, 7.34, 45.67], [-6.15, -2.29, 45.17], [-5.77, 7.06, 44.6], [-6.09, 5.42, 44.26], [-4.92, -2.46, 44.1], [-4.14, -0.97, 43.76], [-3.48, 9.22, 43.2], [-6.56, -4.38, 42.69], [-5.63, -2.95, 42.61], [-5.08, -0.66, 41.13], [-5.23, -2.35, 41.06], [-3.85, -3.09, 40.56], [-6.56, -2.62, 39.98], [-6.87, -4.27, 39.65], [-4.68, 7.42, 39.49], [-3.9, 8.91, 39.15], [-4.26, -0.46, 38.59], [-6.33, 5.5, 38.07], [-5.39, 6.92, 38.0], [-2.86, -1.45, 36.56], [-5.04, 7.54, 36.44], [-6.78, -2.14, 35.89], [-4.32, -3.42, 35.37], [-6.68, 5.61, 35.02], [-5.54, -2.3, 34.82], [-4.79, -0.77, 34.61], [-2.01, -1.11, 34.15], [-7.19, -4.15, 33.46], [-6.16, -2.83, 33.33], [-9.55, 0.92, 50.36], [-1.44, 6.5, 49.9], [-8.43, -1.63, 49.78], [-2.89, 6.06, 49.16], [-3.22, 4.39, 48.93], [-7.17, -1.68, 48.69], [-3.35, 8.72, 48.39], [-8.86, 1.14, 47.75], [-8.85, -3.59, 47.3], [-7.92, -2.15, 47.22], [-7.35, 0.14, 45.74], [-7.52, -1.55, 45.67], [-3.07, 6.6, 45.17], [-8.86, -1.83, 44.6], [-0.95, 3.64, 44.26], [-1.84, 6.44, 44.1], [-9.28, 0.81, 43.76], [-6.56, 0.33, 43.2], [-3.48, 4.52, 42.69], [-2.55, 5.94, 42.61], [-2.0, 8.24, 41.13], [-2.15, 6.54, 41.06], [-8.99, -1.31, 40.56], [-3.48, 6.27, 39.98], [-3.79, 4.62, 39.65], [-7.76, -1.47, 39.49], [-6.99, 0.01, 39.15], [-9.4, 1.32, 38.59], [-1.2, 3.72, 38.08], [-8.48, -1.97, 38.01], [-7.95, 0.33, 36.52], [-8.11, -1.36, 36.44], [-3.71, 6.79, 35.86], [-1.27, 5.51, 35.41], [-1.59, 3.87, 35.06], [-2.44, 6.65, 34.85], [-1.69, 8.14, 34.53], [-7.23, 0.56, 33.94], [-4.03, 4.81, 33.38], [-3.02, 6.16, 33.31], [-8.01, 5.37, 50.36], [-8.12, 3.83, 49.9], [-6.89, 2.81, 49.78], [-9.57, 3.39, 49.16], [-9.89, 1.72, 48.93], [-5.63, 2.77, 48.69], [-7.97, -4.62, 48.39], [-7.32, 5.58, 47.75], [-7.31, 0.86, 47.3], [-6.38, 2.29, 47.22], [-5.81, 4.58, 45.74], [-5.98, 2.89, 45.67], [-9.74, 3.93, 45.17], [-7.31, 2.62, 44.6], [-7.63, 0.97, 44.26], [-8.51, 3.77, 44.1], [-7.74, 5.26, 43.76], [-5.02, 4.78, 43.2], [-1.94, 8.96, 42.69], [-9.23, 3.27, 42.61], [-6.62, -5.1, 41.13], [-8.82, 3.88, 41.06], [-7.45, 3.14, 40.56], [-10.16, 3.6, 39.98], [-2.25, 9.07, 39.65], [-6.22, 2.98, 39.49], [-5.45, 4.46, 39.15], [-5.8, -4.91, 38.59], [-7.87, 1.06, 38.08], [-6.94, 2.48, 38.0], [-6.4, 4.79, 36.5], [-6.57, 3.09, 36.44], [-0.12, 0.6, 35.7], [-7.92, 2.82, 35.39], [-8.26, 1.18, 35.05], [-9.08, 3.91, 34.71], [-6.24, -5.27, 34.45], [-5.58, 5.01, 33.91], [-2.62, 9.22, 33.47], [-9.62, 3.29, 33.18]], "largest_force_eV_per_A": 0.044}, "notes_on_the_results": {"warnings": ["The slab of SrIn₂P₂ carries a field, by which its levels are put 0.27 eV lower at the interface than in its middle. The values are less sure for that.", "Alone, the slab of SrIn₂P₂ has states deep in its gap, as a face that isn't fully reconstructed does. Its bare levels, the dipole and the work may therefore be far from a real surface's, and so may the line-up where the crystals hardly bond.", "The joined cell has next to no gap in r²SCAN, so the offsets depend on how the states there are filled."]}, "run_times": ["structure search with the learned potential PET-MAD and D3 (265 atoms): 657 s on 16 vCPUs (AMD EPYC).", "r²SCAN+rVV10 potentials and edges of a bulk crystal in our DFT code, 2 runs (10 atoms): 7 to 12 s each on 16 vCPUs (AMD EPYC, Intel Xeon).", "HSE06 band edges of a bulk crystal in our DFT code, 2 runs (10 atoms): 7 s each on 16 vCPUs (AMD EPYC).", "r²SCAN+rVV10 relaxation of a slab in our DFT code, 3 runs (105 to 265 atoms): 94 to 1,588 s each on 16 vCPUs (Intel Xeon).", "r²SCAN+rVV10 single point of a slab in our DFT code, 3 runs (105 to 265 atoms): 86 to 371 s each on 16 vCPUs (Intel Xeon)."]}